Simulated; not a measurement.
{"formula": "Ca2Pd3P4", "space_group": "I4/mmm", "property": "orbital make-up of the electronic states", "method": {"name": "r²SCAN, with Löwdin's projections of the states", "program": "our DFT code", "known_error": "In our tests on 61 crystals, our DFT code and VASP agreed within 0.05 eV on a centre and 1 point on a share nine times in ten, but another choice of orbitals often changes a share by 10 to 60% of itself, and typically moves a centre by 0.1 eV, or by 0.3 for an early metal's d and 0.7 for a metal's p."}, "notes": ["Our DFT code projects the states on free atoms' orbitals, made orthogonal by Löwdin's method, and our own script averages over energy, so counts and shares are approximate.", "A shell's centre is the mean energy of the middle 80% of its filled states, over all its element's atoms, and its marks are the means around their 10% and 90% points. Its count includes its share of the bonds, so a formally empty shell has one too.", "Energies are from the Fermi level, and states are counted down to −12 eV, or −17 for P 3p. A shell may have gaps between its marks, so its centre is a mean and needn't be a level. Weight in a distant band can pull a mark far out, and the centre too.", "Densities of states are of both spins, and are converged to about 5%, except beside narrow peaks and in dips. Those at the Fermi level are averaged over about 0.1 eV, so beside a steep edge they take in its tail.", "The rest of the states lies in shells that aren't named, such as most elements' outer s, or in no orbital, as between the atoms. Most metals' empty p shells aren't projected on, so their neighbours' counts and shares take in part of that weight.", "The empty d shell of Ca is projected on for the shares, and not for the counts.", "The d shell of Ca is wide enough to take in part of the neighbours' states, so its weight at the Fermi level can be too high."], "values": {"filled_shells": {"Pd 4d": {"electrons_per_atom": 9.2, "centre_eV": -3.84, "lower_mark_eV": -5.9, "upper_mark_eV": -1.6}, "P 3p": {"electrons_per_atom": 3.8, "centre_eV": -3.61, "lower_mark_eV": -6.3, "upper_mark_eV": -0.8}}, "states_at_the_fermi_level_per_eV_per_atom": 0.37, "mean_states_per_eV_per_atom_in_ranges_from_the_fermi_level": {"−1.5 to 0 eV": 0.49, "−0.3 to 0 eV": 0.45, "0 to 0.3 eV": 0.47, "0 to 1.5 eV": 0.32}, "shares_at_the_fermi_level_percent": {"P 3p": 49, "Pd 4d": 28, "Ca 3d": 13, "the rest": 10}, "states_at_the_fermi_level_per_eV_per_atom_of_its_element": {"Ca 3d": 0.21, "Pd 4d": 0.31, "P 3p": 0.4}}, "structure": {"cell": {"a": 4.124, "c": 38.421}, "sites": [["Ca", "4e", 0, 0, 0.0637], ["Ca", "4e", 0, 0, 0.1841], ["Pd", "4c", 0, 0.5, 0], ["Pd", "4d", 0, 0.5, 0.25], ["Pd", "4e", 0, 0, 0.3466], ["P", "4e", 0, 0, 0.2844], ["P", "4e", 0, 0, 0.4663], ["P", "8g", 0, 0.5, 0.1215]], "relaxed_in": "r²SCAN", "starting_structure": "a guess, made by putting other elements into another crystal's structure, and relaxing or resizing it with learned potentials"}, "ground_state": {"method": "r²SCAN", "program": "our DFT code", "energy_above_hull_meV_per_atom": 150, "magnetic_order": "none"}, "notes_on_the_results": {"notes": ["Within 1.5 eV of the Fermi level the density of states, per eV and atom and averaged over about 0.1 eV, is highest (0.58) at −1.35 eV. Within 1.5 eV of the Fermi level it is lowest (0.19) at the upper end of that range."]}, "run_times": {"this_property": ["Our DFT code, r²SCAN single point with density of states, 2 runs (18 atoms, 9×9×9 k-mesh, 16×16×16 k-mesh for the density of states): 89 to 92 s each on 16 vCPUs (Intel Xeon).", "Of these, the runs added for the analysis of the shells (methods run: r²SCAN) used 25 vCPU-minutes.", "Of these, the runs added for the analysis of the Fermi level (methods run: r²SCAN) used 24 vCPU-minutes.", "A calculation may also rest on runs that weren't added for it."]}}